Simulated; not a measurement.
{"material": "P6₃/mmc MnTe(10-10) on I-42d AgAlSe₂(110)", "family": "junctions of semiconductors and insulators", "design": {"substrate": "AgAlSe2", "film": "MnTe", "fit": 1}, "method": "One abrupt interface between two stoichiometric slabs in vacuum, at 0 K, with the film strained to the substrate. Indices are on the axes of each space group's standard setting. Each crystal was relaxed beforehand in r²SCAN+rVV10 in VASP. The learned potential PET-MAD ranked its faces and endings, and with D3 chose the arrangement, and but for magnetic metals and some other magnets set the film's thinning and inner displacements and each slab's far face, which DFT holds as they are. r²SCAN+rVV10 in our DFT code (PAW, 480 eV, dipole correction) relaxed up to 6 Å on each side of the interface, and the same atoms of each slab alone, for up to three pairs of endings. The values are those of the pair with the highest work of separation less the cost of its two cuts, which is the potential's less what the bare slabs gain in DFT. Band edges are those of the unstrained bulk crystals in HSE06, plus any spin–orbit shift from r²SCAN in VASP, lined up by the atoms' potentials in each slab's middle, and followed to the interface along any field there.", "check_against_measurements": {"summary": "The valence offsets were compared with published measurements on 103 pairs, whatever face was measured, and the conduction offsets on 40, many of them derived from measured gaps. They were 0.91 and 0.93 eV off (root mean square). Half of the valence offsets were within 0.38 eV, but 19 missed by over 1 eV, and the worst by 3.9 eV. Sorted afterwards, those with a face that is said to be made neutral by a partly filled plane, or with a warning of a field, did no better than predicting no change, and those with a gap of over 6 eV were about 1.2 eV off. The work and the dipole are unchecked. About a fifth of the library was added after this comparison: most of its magnets, ordered alloys and semimetals, every crystal of over 24 atoms, and those with Pr, Nd or a noble gas.", "properties": {"valence offset": {"bar": "missed, with a mean error in a change of 0.92 eV, against a bar of 0.35 and 1.76 for predicting no change", "least_change_taken_as_resolved": "0.95 eV"}, "conduction offset": {"bar": "missed, with a mean error in a change of 0.70 eV, against a bar of 0.35 and 1.42 for predicting no change", "least_change_taken_as_resolved": "0.95 eV"}}}, "known_limit": "Our DFT code often warns that a k-mesh, which is shifted off Γ, lacks the crystal's symmetry. For 107 bulk crystals with that warning, the HSE06 gaps were within 0.1 eV of VASP's. Its effect on the slabs is untested.", "warnings": ["HSE06 can miss a magnet's gap by over 1 eV. It makes those of iron(III)'s and chromium(III)'s oxides too wide, and those of manganese(II)'s compounds too narrow.", "Nothing tests how far the two crystals would react in time, or whether this interface could be grown. Other faces, endings or oxygen contents can give very different values."], "substrate": {"formula": "AgAlSe2", "space_group": "I-42d", "lattice_lengths_A": [5.976, 5.976, 10.875], "face": "(110)", "cells_in_the_ending": 1, "outer_planes_before_relaxing": "AgAlSe, Se at 0.3 Å, AgAlSe at 2.2 Å, Se at 2.4 Å", "on_the_relaxed_bare_face": "each element's outermost atom lies at a depth of 0.0 Å for Se, 1.1 Å for Ag and 1.2 Å for Al", "hse06_gap_eV": 2.31, "r2scan_rvv10_gap_without_spin_orbit_coupling_eV": 1.78, "spin_orbit_coupling_included": true, "bare_ionisation_energy_eV": 6.37, "bare_electron_affinity_eV": 4.05}, "film": {"formula": "MnTe", "space_group": "P6_3/mmc", "lattice_lengths_A": [4.113, 4.113, 6.571], "face": "(10-10)", "cells_in_the_ending": 1, "outer_planes_before_relaxing": "Te, Mn₂ at 1.2 Å, Te at 2.4 Å", "on_the_relaxed_bare_face": "each element's outermost atom lies at a depth of 0.0 Å for Te and 1.3 Å for Mn", "space_group_note": "The group is that without the spins. The cell was relaxed in a magnetic order of lower symmetry.", "note": "The lattice lengths are the unstrained crystal's, and the bare levels the strained film's.", "hse06_gap_eV": 1.07, "r2scan_rvv10_gap_without_spin_orbit_coupling_eV": 0.75, "spin_orbit_coupling_included": true, "bare_ionisation_energy_eV": 5.23, "bare_electron_affinity_eV": 4.17}, "fit": "5 cells of MnTe(10-10) on 3 of AgAlSe₂(110), with [2-423] along [001], in 137.9 Å² and 248 atoms; the film is strained by +3.6% and −1.5% in the plane and −0.6% along its normal", "values": {"valence_offset_eV": 0.79, "conduction_offset_eV": -0.46, "work_of_separation_J_per_m2": 0.36, "shortest_distance_across_A": 2.5, "interface_dipole_eV": -0.34, "alignment": "straddling (type I), with the lower conduction edge in MnTe and the higher valence edge in MnTe"}, "standard_errors": {}, "definitions": {"valence_offset_eV": "The film's valence edge less the substrate's.", "conduction_offset_eV": "The film's conduction edge less the substrate's.", "work_of_separation_J_per_m2": "The energy to part the interface into two relaxed slabs, with the film still strained.", "shortest_distance_across_A": "The shortest distance between an atom of the substrate and one of the film.", "interface_dipole_eV": "How far joining raises the film's levels against the substrate's, from where a common vacuum level puts them."}, "search": ["the learned potential PET-MAD, with D3's dispersion, relaxed 32 placings, and has a work of separation of 0.35 J/m² for this one", "AgAlSe₂ ends, before relaxing and in one cell of its face, in AgAlSe, Se at 0.3 Å, AgAlSe at 2.2 Å, Se at 2.4 Å", "MnTe ends, before relaxing and in one cell of its face, in Te, Mn₂ at 1.2 Å, Te at 2.4 Å", "the potential has no spin, and was given Mg in place of Mn"], "other_endings": [], "bonding": "shortest distance across 2.50 Å (Mn–Se, the film's atom first); contacts within 1.17 times their covalent radii and 0.7 Å of both atoms' shortest: Mn–Se 2.2 per nm² at 2.50–2.61 Å, Te–Al 2.2 per nm² at 2.73–2.82 Å, Te–Ag 0.7 per nm² at 3.02 Å", "magnetism": ["bulk MnTe is antiferromagnetic, with 4.3 µB on Mn, which came lowest from 6 collinear starts in VASP's r²SCAN before it was relaxed, by 33 meV for each magnetic atom; longer and non-collinear orders weren't tried, and the real crystal's may differ", "in our DFT code's spheres, which differ from VASP's, its magnetic atoms nearest the interface have 4.2 to 4.4 µB on Mn, against 4.4 µB on Mn at the bare face; inside the slab they have 4.4 µB on Mn", "MnTe's cells are counted as magnetic ones, and its slab's moments needn't cancel", "MnTe's spin–orbit shifts are for one arbitrary direction of its spins", "with spins started as in the bulk, the joined cell has 0.0 µB, and its parts 0.0"], "moments_of_the_structures_atoms_bohr_magnetons": [0.0, -0.0, -0.0, -0.0, -0.0, -0.0, -0.0, -0.0, -0.0, -0.0, -0.0, -0.0, -0.0, -0.0, -0.0, -0.0, -0.0, -0.0, -0.0, -0.0, -0.0, -0.0, -0.0, -0.0, -0.0, -0.0, -0.0, -0.0, -0.0, -0.0, 0.0, -0.0, 0.0, 0.0, -0.0, -0.01, 0.0, -0.0, -0.0, -0.0, -0.0, -0.0, -0.0, -0.0, -0.0, -0.0, -0.0, -0.0, -0.0, -0.0, -0.0, -0.0, -0.0, -0.0, -0.0, -0.0, -0.0, -0.0, -0.0, 0.0, -0.0, -0.0, -0.0, -0.0, -0.0, -0.0, -0.0, -0.0, 0.0, -0.0, -0.0, -0.0, 0.0, -0.0, -0.0, -0.0, -0.0, 0.0, -0.0, -0.0, -0.0, -0.0, -0.0, 0.0, -0.0, -0.0, 0.0, -0.0, 0.0, -0.0, -0.0, -0.0, -0.0, 0.0, -0.0, -0.0, -0.0, -0.0, -0.0, 0.0, -0.0, -0.0, 0.0, -0.0, 0.0, -0.01, -0.01, -0.02, -0.0, 4.41, -4.41, -0.0, 0.0, 4.39, -4.39, -0.0, 0.0, 4.36, -4.36, -0.0, 0.0, 4.35, -4.35, 0.0, -0.0, 4.36, -4.35, 0.0, 0.0, 4.35, -4.33, 0.01, -0.01, 4.29, -4.4, 0.01, -0.0, 4.41, -4.41, -0.0, 0.0, 4.39, -4.39, 0.0, -0.0, 4.36, -4.36, 0.0, 0.0, 4.36, -4.35, 0.0, 0.0, 4.35, -4.35, 0.0, 0.0, 4.34, -4.37, 0.0, 0.01, 4.3, -4.25, -0.03, -0.0, 4.41, -4.41, -0.0, 0.0, 4.39, -4.39, 0.0, -0.0, 4.36, -4.36, 0.0, 0.0, 4.36, -4.35, 0.0, 0.0, 4.36, -4.36, -0.0, -0.0, 4.33, -4.33, 0.0, 0.02, 4.33, -4.29, 0.0, -0.0, 4.41, -4.41, -0.0, 0.0, 4.39, -4.39, -0.0, -0.0, 4.36, -4.36, 0.0, 0.0, 4.35, -4.35, 0.0, 0.0, 4.36, -4.35, 0.0, 0.0, 4.39, -4.34, 0.01, 0.0, 4.4, -4.31, -0.02, -0.0, 4.41, -4.41, -0.0, 0.0, 4.39, -4.39, -0.0, 0.0, 4.36, -4.36, 0.0, 0.0, 4.36, -4.35, 0.0, -0.0, 4.35, -4.35, 0.01, -0.0, 4.32, -4.33, -0.0, -0.01, 4.3, -4.21, 0.04], "structure": {"cell_A": [[-8.587, 6.673, 0.0], [-3.486, -13.347, 0.0], [0.0, 0.0, 57.6]], "symbols": "Se Ag Al Se Se Ag Al Se Se Ag Al Se Se Ag Al Se Se Ag Al Se Se Ag Al Se Se Ag Al Se Se Ag Al Se Se Ag Al Se Se Ag Al Se Se Ag Al Se Se Ag Al Se Se Ag Al Se Se Ag Al Se Se Ag Al Se Se Ag Al Se Se Ag Al Se Se Ag Al Se Se Ag Al Se Se Ag Al Se Se Ag Al Se Se Ag Al Se Se Ag Al Se Se Ag Al Se Se Ag Al Se Se Ag Al Se Se Ag Al Se Te Mn Mn Te Te Mn Mn Te Te Mn Mn Te Te Mn Mn Te Te Mn Mn Te Te Mn Mn Te Te Mn Mn Te Te Mn Mn Te Te Mn Mn Te Te Mn Mn Te Te Mn Mn Te Te Mn Mn Te Te Mn Mn Te Te Mn Mn Te Te Mn Mn Te Te Mn Mn Te Te Mn Mn Te Te Mn Mn Te Te Mn Mn Te Te Mn Mn Te Te Mn Mn Te Te Mn Mn Te Te Mn Mn Te Te Mn Mn Te Te Mn Mn Te Te Mn Mn Te Te Mn Mn Te Te Mn Mn Te Te Mn Mn Te Te Mn Mn Te Te Mn Mn Te Te Mn Mn Te Te Mn Mn Te Te Mn Mn Te Te Mn Mn Te", "substrate_atoms": 108, "positions_from_the_learned_potential_A": [[-4.87, -4.01, 6.83], [-5.47, -6.24, 7.94], [-3.1, -3.14, 7.98], [-2.58, -0.88, 7.5], [-1.5, -4.22, 9.37], [-5.71, -3.47, 9.24], [-1.76, -6.6, 9.49], [-5.7, -0.79, 9.71], [-2.29, -0.69, 11.46], [-2.6, -3.33, 11.61], [-5.2, -6.68, 11.62], [-5.07, -4.29, 11.73], [-5.91, -0.96, 13.56], [-1.74, -6.67, 13.72], [-6.04, -3.34, 13.72], [-1.43, -4.05, 13.87], [-4.87, -4.05, 15.68], [-5.19, -6.67, 15.83], [-2.59, -3.34, 15.83], [-2.46, -0.96, 15.98], [-1.61, -4.29, 17.79], [-6.04, -3.34, 17.94], [-1.74, -6.67, 17.94], [-5.72, -0.71, 18.1], [-2.28, -0.73, 19.95], [-2.56, -3.37, 20.12], [-5.19, -6.62, 20.03], [-5.08, -4.24, 20.19], [-5.87, -0.92, 22.02], [-10.11, -0.31, 22.52], [-6.14, -3.3, 22.13], [-1.3, -4.3, 22.29], [-4.84, -3.85, 24.0], [-5.65, -6.38, 23.9], [-2.51, -3.53, 24.18], [-2.23, -1.28, 24.85], [-6.57, 2.67, 6.83], [-7.17, 0.43, 7.94], [-4.8, 3.53, 7.98], [-7.77, -7.55, 7.5], [-3.2, 2.46, 9.37], [-7.41, 3.2, 9.24], [-3.46, 0.07, 9.49], [-10.88, -7.46, 9.71], [-7.48, -7.37, 11.46], [-7.79, -10.0, 11.61], [-6.9, -0.01, 11.62], [-6.77, 2.38, 11.73], [-7.61, 5.72, 13.56], [-3.44, 0.0, 13.72], [-7.74, 3.34, 13.72], [-6.61, -10.72, 13.87], [-6.57, 2.62, 15.68], [-6.89, 0.0, 15.83], [-7.78, -10.01, 15.83], [-7.65, -7.63, 15.98], [-3.31, 2.38, 17.79], [-7.74, 3.34, 17.94], [-3.44, 0.0, 17.94], [-10.9, -7.39, 18.1], [-7.48, -7.31, 19.96], [-7.83, -9.89, 19.96], [-6.89, -0.01, 20.05], [-6.74, 2.37, 20.12], [-7.48, 5.74, 21.92], [-3.21, -0.24, 22.51], [-7.69, 3.36, 22.06], [-3.22, 2.44, 22.13], [-6.59, 2.76, 24.03], [-7.29, 0.12, 23.99], [-4.24, 3.11, 24.17], [-7.51, -8.0, 24.82], [-3.17, -10.68, 6.83], [-3.77, -12.91, 7.94], [-9.98, -3.14, 7.98], [-9.47, -0.88, 7.5], [-8.39, -4.22, 9.37], [-4.01, -10.14, 9.24], [-8.65, -6.6, 9.49], [-4.0, -7.46, 9.71], [-9.18, -0.69, 11.46], [-9.49, -3.33, 11.61], [-0.01, -0.01, 11.62], [-3.37, -10.96, 11.73], [-4.21, -7.63, 13.56], [-8.63, -6.67, 13.72], [-4.34, -10.01, 13.72], [-8.31, -4.05, 13.87], [-3.17, -10.72, 15.68], [-3.49, -13.35, 15.83], [-9.48, -3.34, 15.83], [-9.35, -0.96, 15.98], [-8.5, -4.29, 17.79], [-4.34, -10.01, 17.94], [-8.63, -6.67, 17.94], [-4.02, -7.39, 18.1], [-9.17, -0.73, 19.95], [-9.39, -3.37, 20.14], [-3.49, -13.32, 20.03], [-3.31, -10.94, 20.14], [-4.19, -7.56, 21.98], [-8.38, -6.93, 22.56], [-4.51, -9.93, 21.94], [-8.37, -4.27, 22.43], [-3.65, -10.58, 24.0], [-0.47, 0.19, 23.66], [-9.88, -3.7, 24.27], [-9.3, -1.49, 24.78], [-7.16, 4.77, 50.77], [-9.15, 3.28, 49.38], [-0.71, -0.41, 49.38], [-10.81, -5.24, 48.34], [-0.64, -1.9, 46.93], [-7.09, 3.09, 45.79], [-10.72, -6.89, 45.79], [-8.74, -5.24, 44.55], [-7.16, 4.77, 43.37], [-9.14, 3.1, 42.19], [-0.72, -0.23, 42.19], [-10.81, -5.24, 41.01], [-0.64, -1.9, 39.83], [-7.08, 3.1, 38.65], [-10.73, -6.91, 38.65], [-8.74, -5.24, 37.47], [-7.16, 4.77, 36.29], [-9.14, 3.1, 35.11], [-0.72, -0.23, 35.11], [-10.81, -5.24, 33.93], [-0.64, -1.9, 32.75], [-7.13, 3.09, 31.6], [-10.76, -6.92, 31.48], [-8.78, -5.31, 30.39], [-7.21, 4.89, 28.59], [-8.83, 2.73, 27.93], [-0.9, -0.39, 26.97], [-10.44, -5.31, 26.43], [-2.7, -1.9, 50.77], [-4.69, -3.4, 49.38], [-4.85, -0.41, 49.38], [-2.87, 1.44, 48.34], [-4.77, -1.9, 46.93], [-2.63, -3.59, 45.79], [-2.78, -0.22, 45.79], [-4.29, -11.91, 44.55], [-2.7, -1.9, 43.37], [-4.69, -3.57, 42.19], [-4.85, -0.23, 42.19], [-2.87, 1.44, 41.01], [-4.77, -1.9, 39.83], [-2.62, -3.57, 38.65], [-2.79, -0.23, 38.65], [-4.29, -11.91, 37.47], [-2.7, -1.9, 36.29], [-4.69, -3.57, 35.11], [-4.85, -0.23, 35.11], [-2.87, 1.44, 33.93], [-4.77, -1.9, 32.75], [-2.58, -3.57, 31.56], [-2.77, -0.22, 31.5], [-4.27, -11.91, 30.21], [-2.63, -1.71, 28.93], [-4.66, -3.54, 28.16], [-4.81, -0.15, 28.16], [-3.13, 1.83, 26.41], [-6.51, -8.57, 50.77], [-5.02, 3.28, 49.38], [-8.65, -7.08, 49.38], [-6.67, -5.24, 48.34], [-8.58, -8.58, 46.93], [-6.44, -10.26, 45.79], [-6.59, -6.89, 45.79], [-4.61, -5.24, 44.55], [-6.51, -8.57, 43.37], [-5.01, 3.1, 42.19], [-8.66, -6.91, 42.19], [-6.67, -5.24, 41.01], [-8.58, -8.57, 39.83], [-6.43, -10.24, 38.65], [-6.59, -6.91, 38.65], [-4.61, -5.24, 37.47], [-6.51, -8.57, 36.29], [-5.01, 3.1, 35.11], [-8.66, -6.91, 35.11], [-6.67, -5.24, 33.93], [-8.58, -8.57, 32.75], [-6.36, -10.24, 31.52], [-6.62, -6.91, 31.51], [-4.53, -5.26, 30.4], [-6.55, -8.53, 29.02], [-5.2, 2.98, 28.02], [-8.37, -7.1, 27.15], [-6.53, -5.04, 26.7], [-2.38, -8.57, 50.77], [-4.37, -10.07, 49.38], [-4.52, -7.08, 49.38], [-2.54, -5.24, 48.34], [-4.45, -8.58, 46.93], [-10.89, -3.59, 45.79], [-2.46, -6.89, 45.79], [-9.06, 1.44, 44.55], [-2.38, -8.57, 43.37], [-4.37, -10.24, 42.19], [-4.53, -6.91, 42.19], [-2.54, -5.24, 41.01], [-4.45, -8.57, 39.83], [-10.89, -3.57, 38.65], [-2.46, -6.91, 38.65], [-9.06, 1.44, 37.47], [-2.38, -8.57, 36.29], [-4.37, -10.24, 35.11], [-4.53, -6.91, 35.11], [-2.54, -5.24, 33.93], [-4.45, -8.57, 32.75], [-10.88, -3.61, 31.53], [-2.43, -6.94, 31.52], [-9.08, 1.46, 30.35], [-2.43, -8.55, 28.8], [-4.5, -10.31, 27.92], [-4.61, -6.69, 27.99], [-2.46, -4.92, 26.51], [-6.83, -1.9, 50.77], [-8.83, -3.4, 49.38], [-8.98, -0.41, 49.38], [-7.0, 1.44, 48.34], [-8.9, -1.9, 46.93], [-6.76, -3.59, 45.79], [-6.91, -0.22, 45.79], [-4.93, 1.44, 44.55], [-6.84, -1.9, 43.37], [-8.82, -3.57, 42.19], [-8.98, -0.23, 42.19], [-7.0, 1.44, 41.01], [-8.9, -1.9, 39.83], [-6.76, -3.57, 38.65], [-6.92, -0.23, 38.65], [-4.93, 1.44, 37.47], [-6.84, -1.9, 36.29], [-8.82, -3.57, 35.11], [-8.98, -0.23, 35.11], [-7.0, 1.44, 33.93], [-8.9, -1.9, 32.75], [-6.8, -3.59, 31.55], [-6.94, -0.25, 31.51], [-4.95, 1.53, 30.42], [-6.84, -1.98, 29.18], [-8.71, -3.82, 28.1], [-9.31, -0.44, 27.1], [-6.92, 0.92, 26.8]], "relaxed_positions_A": [[-4.87, -4.01, 6.83], [-5.47, -6.24, 7.94], [-3.1, -3.14, 7.98], [-2.58, -0.88, 7.5], [-1.5, -4.22, 9.37], [-5.71, -3.47, 9.24], [-1.76, -6.6, 9.49], [-5.7, -0.79, 9.71], [-2.29, -0.69, 11.46], [-2.6, -3.33, 11.61], [-5.2, -6.68, 11.62], [-5.07, -4.29, 11.73], [-5.91, -0.96, 13.56], [-1.74, -6.67, 13.72], [-6.04, -3.34, 13.72], [-1.43, -4.05, 13.87], [-4.87, -4.05, 15.68], [-5.19, -6.67, 15.83], [-2.59, -3.34, 15.83], [-2.46, -0.96, 15.98], [-1.61, -4.29, 17.79], [-6.04, -3.34, 17.94], [-1.74, -6.67, 17.94], [-5.72, -0.71, 18.1], [-2.28, -0.71, 19.96], [-2.56, -3.36, 20.13], [-5.18, -6.61, 20.03], [-5.08, -4.23, 20.2], [-5.85, -0.93, 22.03], [-10.08, -0.31, 22.53], [-6.12, -3.31, 22.16], [-1.31, -4.27, 22.32], [-4.86, -3.88, 24.06], [-5.61, -6.4, 23.84], [-2.52, -3.52, 24.22], [-2.24, -1.26, 24.9], [-6.57, 2.67, 6.83], [-7.17, 0.43, 7.94], [-4.8, 3.53, 7.98], [-7.77, -7.55, 7.5], [-3.2, 2.46, 9.37], [-7.41, 3.2, 9.24], [-3.46, 0.07, 9.49], [-10.88, -7.46, 9.71], [-7.48, -7.37, 11.46], [-7.79, -10.0, 11.61], [-6.9, -0.01, 11.62], [-6.77, 2.38, 11.73], [-7.61, 5.72, 13.56], [-3.44, 0.0, 13.72], [-7.74, 3.34, 13.72], [-6.61, -10.72, 13.87], [-6.57, 2.62, 15.68], [-6.89, 0.0, 15.83], [-7.78, -10.01, 15.83], [-7.65, -7.63, 15.98], [-3.31, 2.38, 17.79], [-7.74, 3.34, 17.94], [-3.44, 0.0, 17.94], [-10.9, -7.39, 18.1], [-7.48, -7.3, 19.97], [-7.82, -9.88, 19.97], [-6.88, -0.0, 20.06], [-6.74, 2.38, 20.15], [-7.5, 5.75, 21.96], [-3.19, -0.25, 22.53], [-7.68, 3.36, 22.1], [-3.22, 2.45, 22.17], [-6.61, 2.75, 24.1], [-7.3, 0.13, 23.97], [-4.25, 3.14, 24.21], [-7.46, -7.96, 24.86], [-3.17, -10.68, 6.83], [-3.77, -12.91, 7.94], [-9.98, -3.14, 7.98], [-9.47, -0.88, 7.5], [-8.39, -4.22, 9.37], [-4.01, -10.14, 9.24], [-8.65, -6.6, 9.49], [-4.0, -7.46, 9.71], [-9.18, -0.69, 11.46], [-9.49, -3.33, 11.61], [-0.01, -0.01, 11.62], [-3.37, -10.96, 11.73], [-4.21, -7.63, 13.56], [-8.63, -6.67, 13.72], [-4.34, -10.01, 13.72], [-8.31, -4.05, 13.87], [-3.17, -10.72, 15.68], [-3.49, -13.35, 15.83], [-9.48, -3.34, 15.83], [-9.35, -0.96, 15.98], [-8.5, -4.29, 17.79], [-4.34, -10.01, 17.94], [-8.63, -6.67, 17.94], [-4.02, -7.39, 18.1], [-9.17, -0.72, 19.96], [-9.38, -3.36, 20.15], [-3.48, -13.32, 20.04], [-3.32, -10.94, 20.16], [-4.16, -7.58, 21.97], [-8.37, -6.96, 22.59], [-4.5, -9.96, 21.99], [-8.37, -4.27, 22.45], [-3.63, -10.56, 24.07], [-0.47, 0.21, 23.72], [-9.85, -3.7, 24.3], [-9.3, -1.46, 24.81], [-7.16, 4.78, 50.62], [-9.15, 3.28, 49.23], [-0.71, -0.4, 49.23], [-10.81, -5.23, 48.19], [-0.64, -1.9, 46.77], [-7.09, 3.09, 45.64], [-10.72, -6.89, 45.63], [-8.74, -5.23, 44.39], [-7.16, 4.78, 43.21], [-9.14, 3.11, 42.03], [-0.72, -0.23, 42.03], [-10.81, -5.23, 40.85], [-0.64, -1.9, 39.67], [-7.08, 3.11, 38.49], [-10.73, -6.9, 38.49], [-8.74, -5.23, 37.31], [-7.16, 4.78, 36.13], [-9.14, 3.11, 34.95], [-0.72, -0.23, 34.95], [-10.81, -5.23, 33.77], [-0.64, -1.9, 32.59], [-7.13, 3.11, 31.49], [-10.77, -6.92, 31.35], [-8.79, -5.31, 30.34], [-7.23, 4.82, 28.57], [-8.76, 2.63, 27.89], [-0.91, -0.39, 26.97], [-10.37, -5.37, 26.45], [-2.7, -1.89, 50.62], [-4.69, -3.39, 49.23], [-4.85, -0.4, 49.23], [-2.86, 1.44, 48.19], [-4.77, -1.9, 46.77], [-2.63, -3.58, 45.64], [-2.78, -0.21, 45.63], [-4.28, -11.91, 44.39], [-2.7, -1.9, 43.21], [-4.69, -3.56, 42.03], [-4.85, -0.23, 42.03], [-2.87, 1.44, 40.85], [-4.77, -1.9, 39.67], [-2.62, -3.56, 38.49], [-2.78, -0.23, 38.49], [-4.28, -11.91, 37.31], [-2.7, -1.9, 36.13], [-4.69, -3.56, 34.95], [-4.85, -0.23, 34.95], [-2.87, 1.44, 33.77], [-4.77, -1.9, 32.59], [-2.58, -3.54, 31.45], [-2.76, -0.21, 31.39], [-4.27, -11.89, 30.16], [-2.67, -1.69, 28.9], [-4.65, -3.55, 28.19], [-4.83, -0.16, 28.2], [-3.14, 1.86, 26.47], [-6.51, -8.57, 50.62], [-5.02, 3.28, 49.23], [-8.65, -7.07, 49.23], [-6.67, -5.23, 48.19], [-8.58, -8.57, 46.77], [-6.44, -10.26, 45.64], [-6.59, -6.89, 45.63], [-4.61, -5.23, 44.39], [-6.51, -8.57, 43.21], [-5.01, 3.11, 42.03], [-8.66, -6.9, 42.03], [-6.67, -5.23, 40.85], [-8.58, -8.57, 39.67], [-6.43, -10.24, 38.49], [-6.59, -6.9, 38.49], [-4.61, -5.23, 37.31], [-6.51, -8.57, 36.13], [-5.01, 3.11, 34.95], [-8.66, -6.9, 34.95], [-6.67, -5.23, 33.77], [-8.58, -8.57, 32.59], [-6.36, -10.23, 31.42], [-6.63, -6.9, 31.41], [-4.52, -5.25, 30.38], [-6.56, -8.5, 29.01], [-5.21, 2.95, 28.01], [-8.37, -7.16, 27.16], [-6.5, -5.06, 26.84], [-2.38, -8.57, 50.62], [-4.37, -10.06, 49.23], [-4.52, -7.07, 49.23], [-2.54, -5.23, 48.19], [-4.45, -8.57, 46.77], [-10.89, -3.58, 45.64], [-2.46, -6.89, 45.63], [-9.06, 1.44, 44.39], [-2.38, -8.57, 43.21], [-4.37, -10.24, 42.03], [-4.53, -6.9, 42.03], [-2.54, -5.23, 40.85], [-4.45, -8.57, 39.67], [-10.89, -3.56, 38.49], [-2.46, -6.9, 38.49], [-9.06, 1.44, 37.31], [-2.38, -8.57, 36.13], [-4.37, -10.24, 34.95], [-4.53, -6.9, 34.95], [-2.54, -5.23, 33.77], [-4.45, -8.57, 32.59], [-10.89, -3.6, 31.43], [-2.42, -6.95, 31.4], [-9.08, 1.45, 30.32], [-2.46, -8.55, 28.74], [-4.57, -10.25, 27.94], [-4.61, -6.67, 28.03], [-2.43, -4.9, 26.57], [-6.83, -1.89, 50.62], [-8.83, -3.39, 49.23], [-8.98, -0.4, 49.23], [-7.0, 1.44, 48.19], [-8.9, -1.9, 46.77], [-6.76, -3.58, 45.64], [-6.91, -0.21, 45.63], [-4.93, 1.44, 44.39], [-6.84, -1.9, 43.21], [-8.82, -3.56, 42.03], [-8.98, -0.23, 42.03], [-7.0, 1.44, 40.85], [-8.9, -1.9, 39.67], [-6.75, -3.56, 38.49], [-6.92, -0.23, 38.49], [-4.93, 1.44, 37.31], [-6.84, -1.9, 36.13], [-8.82, -3.56, 34.95], [-8.98, -0.23, 34.95], [-7.0, 1.44, 33.77], [-8.9, -1.9, 32.59], [-6.79, -3.59, 31.47], [-6.96, -0.25, 31.4], [-4.96, 1.54, 30.38], [-6.85, -2.01, 29.17], [-8.71, -3.82, 28.06], [-9.35, -0.42, 27.08], [-6.92, 0.86, 26.87]], "largest_force_eV_per_A": 0.057}, "run_times": ["structure search with the learned potential PET-MAD and D3 (248 atoms): 430 s on 16 vCPUs (AMD EPYC).", "r²SCAN+rVV10 potentials and edges of a bulk crystal in our DFT code, 2 runs (4 to 8 atoms): 6 s each on 16 vCPUs (AMD EPYC).", "HSE06 band edges of a bulk crystal in our DFT code, 2 runs (4 to 8 atoms): 9 to 14 s each on 16 vCPUs (AMD EPYC).", "r²SCAN+rVV10 relaxation of a slab in our DFT code (248 atoms): 3,056 s on 60 vCPUs (Intel Xeon).", "r²SCAN+rVV10 single point of a slab in our DFT code (248 atoms): 719 s on 60 vCPUs (Intel Xeon).", "r²SCAN+rVV10 relaxation of a slab in our DFT code, 2 runs (108 to 140 atoms): 164 to 1,047 s each on 16 vCPUs (AMD EPYC).", "r²SCAN+rVV10 single point of a slab in our DFT code, 2 runs (108 to 140 atoms): 135 to 325 s each on 16 vCPUs (Intel Xeon)."]}